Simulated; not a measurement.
{"property": "nucleation of a metal on a surface: a small cluster, flat against heaped", "metal": "Ni", "atoms": 5, "substrate": "monolayer MoTe₂", "series": ["Ni clusters on monolayer MoTe₂, by the number of atoms", "Clusters of 5 atoms on monolayer MoTe₂, by the metal", "Clusters of 5 Ni atoms, by the substrate"], "slab": "It's one free-standing layer. Its cell has 48 atoms.", "method": "Plane-wave PAW DFT, with a dipole correction, a 2×2 k-mesh and 0.03 eV of Gaussian smearing, from which the energies are extrapolated to none. r²SCAN+rVV10 (cutoff 510 eV) chose the structures. PBEsol (420 eV) and rev-vdW-DF2 (420 eV) relaxed those again wherever they give a value, with no wider search. Each of these has its own lattice constant. In the DFT code each final energy had a search for lower electronic states with collinear spins, which doesn't try every magnetic order. There is no spin–orbit, zero-point or thermal term, and no vibrations were calculated. The free atom is in each method's lowest state, which needn't be the real atom's.", "search": "The learned potentials PET-MAD-S v1.6.0 and PET-OMat-S v1.0.0 (with D3) and a third one relaxed 550 random, grown and altered starts, some of them as deep as the lone adatom, and any that split or came within 4.3 Å of its periodic image was dropped. r²SCAN+rVV10 at 450 eV on a 1×1 k-mesh shifted off Γ began to relax 26 of their low structures, and went on with 7, of which 4 had the full settings. A potential also chose some of the relaxations' steps, but every structure here ends on DFT's own forces (at most 0.06 eV/Å, or 0.08 in the other relaxed methods).", "definitions": "A cluster is heaped if an atom sits on top of others, or stands over 1.2 Å above one and clearly further from the slab, so an upright one counts. Any other is called flat, and can be tilted, puckered or even three-dimensional. Either may be a saddle. One under which a bond of the slab has parted counts apart, as reacted. Reactions, alloying and defects weren't searched for. But for their difference, the energies are of the lower of flat and heaped, and a positive binding is a gain.", "known_errors": "This method missed our own marks against measurements. In r²SCAN+rVV10, dimers' binding on metals had a median error of 47% (0.09 eV; always guessing the measured median gives 34%), too strong in 6 of 14, with the right sign in 10 of 11 changes over 0.1 eV. Lone atoms' binding, nearly all on metals, had a median error of 26% (0.53 eV; always guessing the measured median gives 15%), too strong in 21 of 26, with the right sign in 48 of 62 changes over 0.1 eV. Whether the flat cluster of six is the lower gave the observed wetting in 50 of 59 pairs, and wrongly said 'wets' in 9 and 'does not wet' in 0, while guessing that metals alone are wetted gets 50. No nitride, silica or passivated face was among these. A search of twice the effort from another seed, on 25 random pairs of this sort, ended over 0.1 eV lower for 8 of 129 structures and as much higher for 1 (by at most 1.2 eV, or 11% of that one's binding against free atoms). It found 6 forms that the first hadn't, and missed 3. With a denser mesh (and a metal one layer thicker) or a wider sheet, the binding per atom of 12 clusters of four against free atoms moved by at most 0.09 eV (2%). Heaped less flat moved by at most 0.11 eV (10% of its mean size), but for one case whose new search missed the lowest heap, by 2.0 eV.", "doubts": ["Some of these results are doubtful; see the notes after them."], "note": "Its flat form's atoms differ in height by 3.5 Å, so that form isn't a level layer.", "energies_eV": {"heaped less flat, for the whole cluster (positive if flat is lower)": {"r²SCAN+rVV10": -0.3, "PBEsol": -0.57, "rev-vdW-DF2": -0.43}, "binding per atom, against lone adatoms": {"r²SCAN+rVV10": -0.75, "PBEsol": -0.65, "rev-vdW-DF2": -0.65}, "binding of the last atom, against a lone adatom": {"r²SCAN+rVV10": -2.94, "PBEsol": -2.53, "rev-vdW-DF2": -2.57}, "energy per atom over the bulk metal": {"r²SCAN+rVV10": 1.66, "PBEsol": 1.53, "rev-vdW-DF2": 1.51}, "binding per atom, against free atoms": {"r²SCAN+rVV10": 3.19, "PBEsol": 3.93, "rev-vdW-DF2": 3.37}, "binding against two clusters, of 3 and 2 atoms": {"r²SCAN+rVV10": -2.41}}, "agreement_on_the_sign": {"heaped less flat, for the whole cluster (positive if flat is lower)": "all 3 methods agree", "binding per atom, against lone adatoms": "all 3 methods agree"}, "reacted_over_the_lowest_intact_in_r²SCAN+rVV10_eV": -3.55, "structures_in_r²SCAN+rVV10": {"surface_cell_ang": [[14.16, 0.0], [7.08, 12.26]], "flat": {"shape": "three-dimensional", "raised_atoms": 0, "distances_between_neighbours_ang": [2.26, 2.38, 2.39, 2.4, 2.43, 2.76], "each_atom's_nearest_in_the_slab_ang": ["Mo 2.32, Mo 2.42, Mo 2.44, Te 2.48, Te 2.49, Te 2.50", "Te 2.43, Te 2.44, Te 2.45, Mo 2.73", "Te 2.50, Te 2.56", "Te 2.38, Te 2.40, Te 2.40", "Te 2.60"], "heights_over_the_clean_slab's_highest_atom_but_H_ang": [-0.94, 0.98, 1.77, 1.08, 2.53], "largest_move_of_a_slab_atom_but_H_ang": 0.37, "bader_charge_e": -0.29, "atoms'_Hirshfeld_moments_muB": [0.0, 0.2, 0.5, 0.1, 1.2], "moment_of_the_cell_muB": 2.0, "highest_filled_and_lowest_empty_level_on_the_mesh_from_the_vacuum_eV": [-4.39, -4.07], "binding_within_the_cluster_lifted_off_and_frozen_eV": 8.33, "binding_of_that_frozen_cluster_to_the_slab_eV": 7.33, "distance_to_its_periodic_image_ang": 9.2, "atoms_from_its_middle_ang": ["Ni -0.84 2.72 -2.03", "Ni -0.80 0.73 -0.11", "Ni 1.30 -0.06 0.69", "Ni 0.92 -2.32 0.00", "Ni -0.58 -1.07 1.45"], "nearest_slab_atoms_ang": ["Mo -0.90 0.54 -2.83", "Te -1.03 -1.48 -1.08", "Te 0.91 -4.48 -1.05", "Te 2.81 -1.24 -1.02", "Mo -2.79 3.91 -2.81", "Mo 1.10 3.95 -2.83", "Te -2.86 1.79 -0.90", "Te 1.22 1.87 -0.90", "Te -0.85 4.97 -1.00", "Mo 0.92 -2.33 -2.83", "Te 0.87 1.77 -4.53", "Te -2.60 1.78 -4.57", "Te -0.86 4.80 -4.57"]}, "heaped": {"shape": "three-dimensional", "raised_atoms": 1, "distances_between_neighbours_ang": [2.28, 2.34, 2.34, 2.78, 2.82, 2.82, 2.95], "each_atom's_nearest_in_the_slab_ang": ["Te 2.39, Te 2.39, Te 2.45", "Mo 2.40, Mo 2.41, Mo 2.41, Te 2.56, Te 2.56, Te 2.56", "Te 2.38, Te 2.39, Te 2.42", "Te 3.03, Te 3.03, Te 3.06", "Te 2.38, Te 2.38, Te 2.42"], "heights_over_the_clean_slab's_highest_atom_but_H_ang": [1.06, -0.84, 1.06, 2.11, 1.06], "largest_move_of_a_slab_atom_but_H_ang": 0.36, "bader_charge_e": -0.38, "atoms'_Hirshfeld_moments_muB": [0.1, 0.0, -0.2, 0.7, -0.2], "moment_of_the_cell_muB": 0.0, "highest_filled_and_lowest_empty_level_on_the_mesh_from_the_vacuum_eV": [-4.28, -4.01], "binding_within_the_cluster_lifted_off_and_frozen_eV": 8.58, "binding_of_that_frozen_cluster_to_the_slab_eV": 7.38, "distance_to_its_periodic_image_ang": 10.6, "atoms_from_its_middle_ang": ["Ni 0.00 -2.04 0.17", "Ni 0.00 -0.01 -1.73", "Ni -1.79 1.04 0.17", "Ni 0.00 -0.03 1.22", "Ni 1.79 1.04 0.17"], "nearest_slab_atoms_ang": ["Te 0.00 2.34 -0.71", "Te 2.04 -1.17 -0.70", "Te -2.04 -1.17 -0.70", "Mo 0.00 -2.26 -2.57", "Mo 1.95 1.13 -2.57", "Mo -1.95 1.13 -2.57", "Te -3.73 2.15 -0.76", "Te 3.73 2.15 -0.76", "Te 0.00 -4.30 -0.78", "Te 1.74 -1.00 -4.30", "Te -1.74 -1.00 -4.30", "Te 0.00 2.00 -4.31"]}, "reacted": {"shape": "three-dimensional", "distances_between_neighbours_ang": [2.4, 2.41, 2.41, 2.48, 2.48, 2.71, 2.71], "each_atom's_nearest_in_the_slab_ang": ["Mo 2.39, Mo 2.39, Te 2.62, Te 2.62", "Mo 2.43, Mo 2.45, Te 2.54, Te 2.67, Te 2.75", "Mo 2.43, Mo 2.45, Te 2.54, Te 2.66, Te 2.75", "Te 2.39, Te 2.40, Te 2.41, Mo 2.67", "Te 2.39, Te 2.40, Te 2.41, Mo 2.67"], "heights_over_the_clean_slab's_highest_atom_but_H_ang": [-0.71, -0.52, -0.51, 0.91, 0.91], "slab_bonds_parted": {"Mo–Te": 3}, "largest_move_of_a_slab_atom_but_H_ang": 1.83, "bader_charge_e": -0.5, "atoms'_Hirshfeld_moments_muB": [0.0, 0.0, 0.0, 0.0, 0.0], "moment_of_the_cell_muB": 0.0, "highest_filled_and_lowest_empty_level_on_the_mesh_from_the_vacuum_eV": [-4.63, -4.27], "distance_to_its_periodic_image_ang": 10.6, "atoms_from_its_middle_ang": ["Ni -1.03 0.60 -0.73", "Ni 0.46 -1.65 -0.53", "Ni 1.66 0.42 -0.53", "Ni -1.44 -1.23 0.89", "Ni 0.35 1.86 0.89"], "nearest_slab_atoms_ang": ["Mo 0.45 2.17 -1.76", "Mo -1.65 -1.47 -1.76", "Te -1.57 3.04 0.08", "Te -3.41 -0.16 0.08", "Te 2.30 3.03 0.10", "Te -1.47 -3.50 0.10", "Te 0.62 -0.36 1.79", "Mo 2.48 -1.43 -1.86", "Te 2.23 -3.39 0.03", "Te 4.05 -0.23 0.03", "Mo -3.25 1.88 -1.77", "Mo 0.36 -4.25 -1.79", "Mo 3.86 1.81 -1.79", "Te 0.38 -0.22 -3.15"]}}, "lone_adatom": {"binding_against_the_free_atom_eV": {"r²SCAN+rVV10": 3.94, "PBEsol": 4.58, "rev-vdW-DF2": 4.02}, "in_r²SCAN+rVV10": {"each_atom's_nearest_in_the_slab_ang": ["Mo 2.37, Mo 2.37, Mo 2.37, Te 2.47, Te 2.47, Te 2.47"], "heights_over_the_clean_slab's_highest_atom_but_H_ang": [-1.14], "largest_move_of_a_slab_atom_but_H_ang": 0.24, "bader_charge_e": -0.23, "atoms'_Hirshfeld_moments_muB": [0.0], "moment_of_the_cell_muB": 0.0, "highest_filled_and_lowest_empty_level_on_the_mesh_from_the_vacuum_eV": [-4.99, -3.99]}}, "free_atom's_unpaired_electrons": {"r²SCAN+rVV10": 2.0, "PBEsol": 2.0, "rev-vdW-DF2": 2.0, "HSE06+D3(BJ)": 2.0}, "bulk_metal_cohesive_energy_eV": {"r²SCAN+rVV10": 4.85, "PBEsol": 5.46, "rev-vdW-DF2": 4.88}, "clean_slab_in_r²SCAN+rVV10": {"band_edges_from_the_vacuum_on_a_3x3_mesh_through_Gamma_eV": [-5.07, -3.9]}, "other_runs": "Those of the lone adatom, the clean slab and the other references are in this pair's record of two atoms, and each smaller cluster's in its own.", "notes_on_the_results": {"doubts": ["The lone adatom lies 1.1 Å below the slab's highest atom but H, and so in the surface or a hollow of it.", "An atom of the flat cluster of 4 lies 0.9 Å below the slab's highest atom but H, and so in the surface or a hollow of it.", "An atom of the heaped cluster of 4 lies 2.6 Å below the slab's highest atom but H, and so in the surface or a hollow of it.", "An atom of the flat cluster lies 0.9 Å below the slab's highest atom but H, and so in the surface or a hollow of it.", "An atom of the heaped cluster lies 0.8 Å below the slab's highest atom but H, and so in the surface or a hollow of it.", "In r²SCAN+rVV10 the lone adatom has sunk into the surface, while 4 of the 5 atoms of the cluster that the energies use lie over 1.5 Å higher. So its bindings against lone adatoms include the cost of bringing those up, and don't say how atoms bind when they meet on top of the surface.", "With 2, 3, 4 and 5 Ni a reacted structure lies lower in r²SCAN+rVV10, so the intact ones that the energies use are only metastable.", "The program questioned the state or energy of the free atom in rev-vdW-DF2 (unfinished_search)."]}, "run_times": ["relaxations with a learned potential, and not DFT, 5 runs (53 atoms): 1 to 18 s each on one shared H100.", "search for a cluster's structures on the learned potential PET-MAD-S v1.6.0 (53 atoms): 148 s on 8 vCPUs (Intel Xeon).", "search for a cluster's structures on the learned potential PET-OMat-S v1.0.0 (53 atoms): 246 s on 8 vCPUs (AMD EPYC).", "r²SCAN+rVV10 points of a first look at a cluster, in the DFT code, 11 runs (53 atoms): 167 to 511 s each on 8 vCPUs (AMD EPYC, AMD EPYC 9755, Intel Xeon).", "r²SCAN+rVV10 points of a first look at a cluster (first steps chosen on PET-MAD-S v1.6.0, corrected to them), in the DFT code, 5 runs (53 atoms): 180 to 440 s each on 8 vCPUs (AMD EPYC 9755, Intel Xeon).", "r²SCAN+rVV10 points of a first look at a cluster (first steps chosen on PET-OMat-S v1.0.0, corrected to them), in the DFT code, 7 runs (53 atoms): 205 to 604 s each on 8 vCPUs (AMD EPYC, AMD EPYC 9755, Intel Xeon).", "r²SCAN+rVV10 points that relax a cluster (first steps chosen on PET-MAD-S v1.6.0, corrected to them), in the DFT code (53 atoms): 120 s on 8 vCPUs (AMD EPYC).", "r²SCAN+rVV10 points that relax a cluster, in the DFT code, 2 runs (53 atoms): 278 to 279 s each on 8 vCPUs (AMD EPYC, Intel Xeon).", "r²SCAN+rVV10 points that relax a cluster (first steps chosen on PET-OMat-S v1.0.0, corrected to them), in the DFT code, 2 runs (53 atoms): 150 to 208 s each on 8 vCPUs (AMD EPYC, Intel Xeon).", "r²SCAN+rVV10 points that relax a cluster, with the search for lower states (first steps chosen on PET-MAD-S v1.6.0, corrected to them), in the DFT code (53 atoms): 1,186 s on 16 vCPUs (AMD EPYC).", "r²SCAN+rVV10 points that relax a cluster, with the search for lower states, in the DFT code (53 atoms): 741 s on 16 vCPUs (AMD EPYC).", "r²SCAN+rVV10 points that relax a cluster, with the search for lower states (first steps chosen on PET-OMat-S v1.0.0, corrected to them), in the DFT code (53 atoms): 1,948 s on 16 vCPUs (Intel Xeon).", "search for a cluster's structures at the lone adatom's depth, on the learned potential PET-MAD-S v1.6.0, 2 runs (53 atoms): 91 to 125 s each on 16 vCPUs (AMD EPYC).", "search for a cluster's structures at the lone adatom's depth, on the learned potential PET-OMat-S v1.0.0, 2 runs (53 atoms): 70 to 86 s each on 16 vCPUs (AMD EPYC, Intel Xeon).", "r²SCAN+rVV10 points of a first look at a cluster (first steps chosen on PET-MAD-S v1.6.0, corrected to them), in the DFT code (53 atoms): 23 s on one H100.", "r²SCAN+rVV10 points of a first look at a cluster (first steps chosen on PET-OMat-S v1.0.0, corrected to them), in the DFT code, 2 runs (53 atoms): 18 s each on one H100.", "r²SCAN+rVV10 points that relax a cluster (first steps chosen on PET-OMat-S v1.0.0, corrected to them), in the DFT code (53 atoms): 15 s on one H100.", "r²SCAN+rVV10 points that relax a cluster (first steps chosen on PET-MAD-S v1.6.0, corrected to them), in the DFT code (53 atoms): 33 s on one H100.", "r²SCAN+rVV10 points that relax a cluster, with the search for lower states (first steps chosen on PET-OMat-S v1.0.0, corrected to them), in the DFT code (53 atoms): 42 s on one H100.", "PBEsol points that relax a cluster, with the search for lower states (first steps chosen on PET-MAD-S v1.6.0, corrected to them), in the DFT code (53 atoms): 435 s on 16 vCPUs (Intel Xeon).", "rev-vdW-DF2 points that relax a cluster, with the search for lower states (first steps chosen on PET-MAD-S v1.6.0, corrected to them), in the DFT code (53 atoms): 268 s on 16 vCPUs (AMD EPYC).", "r²SCAN+rVV10 single points of a cluster lifted off its slab, with the search for lower states, in the DFT code, 2 runs (5 atoms): 608 to 1,594 s each on 8 vCPUs (AMD EPYC, Intel Xeon).", "PBEsol points that relax a cluster, with the search for lower states, in the DFT code (53 atoms): 420 s on 16 vCPUs (AMD EPYC).", "rev-vdW-DF2 points that relax a cluster, with the search for lower states, in the DFT code (53 atoms): 475 s on 16 vCPUs (AMD EPYC)."]}